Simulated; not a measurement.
{"formula": "Na2GdIO6", "space_group": "P2_1/c", "property": "refractive index and optical absorption", "method": {"name": "r²SCAN by independent particles, moved to HSE06's gap, without excitons, local fields, phonons or spin–orbit coupling", "program": "dft", "known_error": "We have no test on magnets, and in our tests on 54 other crystals with direct gaps over 1.2 eV, it missed the refractive index measured below the gap by 3% on average."}, "notes": ["In a magnet one shift for all transitions is crude, and those within an ion's own shell, which colour many such crystals, are missing. If p, d or f levels of I form a band edge, spin–orbit coupling mixes them, which can brighten a weak or forbidden transition, though not one that parity forbids. r²SCAN misplaces the f levels of Gd, so the transitions from or to them are unreliable.", "The remaining notes are on the crystal's structure and ground state.", "The gap in r²SCAN is typically 20 to 30% too narrow, by our tests.", "r²SCAN can choose the wrong magnetic order, or give one to a crystal that really has none."], "caution": "The crystal's structure or ground state is in some doubt; see the notes after the results.", "structure": {"cell": {"a": 5.602, "b": 5.728, "c": 9.764, "beta": 124.84}, "sites": [["Na", "4e", 0.2578, 0.0396, 0.7486], ["Gd", "2a", 0, 0, 0], ["I", "2d", 0.5, 0, 0.5], ["O", "4e", 0.1829, 0.0329, 0.276], ["O", "4e", 0.2731, 0.6818, 0.0446], ["O", "4e", 0.3787, 0.2295, 0.0532]], "relaxed_in": "r²SCAN", "starting_structure": "a guess, made by putting other elements into another crystal's structure, and relaxing or resizing it with learned potentials"}, "values": {"refractive_index_at_long_wavelengths": 1.82, "electronic_permittivity": 3.31, "refractive_index_at_589_nm": 1.85, "birefringence_at_long_wavelengths": 0.004, "birefringence_at_589_nm": 0.004, "abbe_number": 41, "onset_of_direct_absorption_at_1_per_μm_eV": 4.9, "onset_above_band_gap_eV": 0.33, "onset_of_direct_absorption_at_10_per_μm_eV": 5.52, "direct_absorption_at_589_nm_per_μm": 0, "efficiency_of_an_ideal_solar_cell_0.5_μm_thick_by_direct_absorption_percent": 0.0}, "ground_state": {"method": "r²SCAN", "program": "dft", "energy_above_hull_meV_per_atom": 0, "magnetic_order": "antiferromagnetic", "kind_of_order_is_decided_in_this_method": false}, "notes_on_the_results": {"notes": ["Every transition is moved up by 1.17 eV, which makes the least direct gap 4.66 eV, as in HSE06. The band gap in HSE06 is 4.57 eV, and without phonons nothing is absorbed between the two.", "The transition across r²SCAN's least direct gap, at Γ, is forbidden or nearly so: its Kane energy 2|p|²/m is under 0.01 eV. The first transition at that point whose mean Kane energy is 1 eV or more lies 0.89 eV higher.", "The polarisations' onsets lie close together: their spread, from where one reaches 1 per μm to where all do, is 0.05 eV.", "Up to 12 eV, the mean ε₂, smoothed by 0.1 eV, has peaks of 2.2 at 6.3 eV, 2.4 at 7.9 eV, 3.5 at 8.7 eV and 5.4 at 10.6 eV.", "The onsets share the error of HSE06's gap. In our tests on crystals other than halides to which it gave 4 to 6 eV, HSE06 missed 14 measured band gaps by 0.4 eV on average, nearly always too narrow, and 28 edges of absorption by as much, either way.", "The remaining notes are on the crystal's structure and ground state.", "The magnetic order is undecided, since the lowest states are too close to rank with confidence.", "The gap depends on the order: in r²SCAN and on the same k-points, another state, with a net moment of 7.0 μB per formula unit, has a gap that is 0.16 eV narrower."]}, "run_times": {"this_property": ["HSE06 single point with band energies (20 atoms, 24 k-points, bands at 6 k-points, spin-polarised): 58 s on 16 vCPUs (Intel Xeon).", "r²SCAN single point with independent-particle optics (20 atoms, 150 k-points, 75-point k-mesh for the optics, 170 bands, k·p interpolation between the k-points, spin-polarised): 1.9 min on 16 vCPUs (Intel Xeon).", "r²SCAN single point with independent-particle optics (20 atoms, 150 k-points, 1 k-point for the optics, 55 empty bands, spin-polarised): 2.0 min on 16 vCPUs (Intel Xeon).", "Together these used 79 vCPU-minutes."]}}